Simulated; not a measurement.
{"reaction": "Rh(EtCp)(CO)2 + N2H4 → Rh(NH2NH)(CO)2 + EtCpH", "what": "Protolysis in the gas: the NH2NH of N2H4 takes the place of EtCp on Rh, and that leaves with its H.", "abbreviations": {"EtCpH": "1-ethylcyclopentadiene, C7H10", "EtCp": "ethylcyclopentadienyl, C7H9"}, "about": "One reaction of two uncharged molecules in the gas. The first is a precursor for atomic layer or chemical vapour deposition, a fragment of one or the product of its earlier exchanges, and the other a co-reactant, etchant, by-product or radical that it may meet. Such reactions run where doses overlap, and are only analogues of those on a surface. The reaction was listed by rule, so the same pair may react faster in another way, and its molecules may never have been made. Each is taken as a monomer, though some, such as BH3 and many of Al's, dimerise. Formulas show which atoms are joined, and no multiple bonds.", "method": {"program": "PySCF 2.15.1, in Gaussian basis sets with density fitting. Elements beyond Kr have scalar-relativistic core potentials, and lighter ones no relativity.", "search": "The learned potential OrbMol-v2 searched each molecule's shapes, conformers and spins. It sought the path from random guesses with the bonds half made, and by drawing the free molecules together, and followed each saddle down on both sides. Isomers of one complex are taken to interconvert freely.", "structures": "The lowest few forms of each molecule and the lowest path's saddles were relaxed in ωB97X-D3(BJ), in def2-TZVP with def2-SVP on C and H. So were that path's intermediates, and the reactants' complex and the deepest one where the potential binds them by over 34 kJ/mol, in one whole spin. That functional also gave the harmonic vibrations (by finite differences), the dipoles, the Mayer bond orders and the Hirshfeld charges, whose free atoms are spherical, spin-restricted Hartree–Fock ones.", "energies": "Single points on those structures in def2-TZVPD, with no counterpoise correction. ωB97M-V is the main method, and each molecule has the spin that is lowest in it. Open shells are unrestricted, and so is a singlet saddle, pair's complex or molecule with a partly filled d shell, where ωB97X-D3(BJ) finds that lower. Those states were tested for stability only in that functional, from which the others start. The d⁰ molecules of Cr, Ru and Os were tested too, unless a doubt says otherwise, but are taken as open shells only where all four functionals prefer that by 8 kJ/mol or more, since exact exchange favours it. Other singlet molecules are restricted and untested. r²SCAN has no exact exchange, and usually puts barriers too low. Spin–orbit coupling is left out, but for the levels of free O, OH and halogen atoms, which are from separate first-order PBE0 runs in our DFT code.", "thermal_terms": "Ideal gases at 1 bar, of rigid rotors with unscaled harmonic vibrations, each in one conformer. The entropy of modes under about 100 cm⁻¹ is damped by Grimme's formula. All the methods share these terms.", "rates": "Transition-state theory from the free reactants over each saddle, with Eckart's tunnelling. That is in series with their meeting, as hard spheres 5 Å across, and with the products' parting, by detailed balance with such a meeting (or for a single product, with its falling apart at kT/h). They're forward rates, in the limit of high pressure, with any complex in a steady state. An error of 10 kJ/mol changes one eightfold at 300 °C. The shared entropies' error can be tenfold too, and isn't in the spread."}, "known_errors": ["Against measurements on small molecules, ωB97M-V missed three of our five marks. Its reaction enthalpies are off by 7 kJ/mol on average (8%) in 27 cases with no transition metal, which passed, and by 20 (24%) in 14 with one, which missed. Its 16 rates of abstraction are off threefold on average, which passed. Its 12 other rates are off twentyfold, and their changes between like cases by 106%, which missed. The worst are its only two of transition metals: Ti(NMe2)4 with NH3 is ten million times too slow, for no known reason, and Fe(CO)4 with H2, which changes spin, 20,000 times too fast. Its 20 activation energies are off by 7 kJ/mol (42%), which missed. In that order CCSD(T), which lacks that Ti case, is off by 6%, 16%, elevenfold, eightfold and 21%. Four more cases have no calculated rate. Nearly all the rates are of silanes and germanes, and none is of Mo, W, Ru, Rh or Ir, nor of an exchange between centres, a silylation, an addition to an oxo or a transfer of O.", "In 47 random cases with a rate, most of them small, a separate search from other random starts gave one over ten times higher in 1 (2%), by 300,000 times, and over ten times lower in 2.", "DFT refines only the potential's lowest saddle for a stage, unless that fails. "], "molecules": {"Rh(EtCp)(CO)2": {"spin": "singlet", "reacting_bonds": ["Rh–C 2.22 Å, order 0.40; summed over that group's 5 donor atoms, 1.67"], "charges_e": ["Rh +0.21"], "dipole_D": 2.66, "symmetry_number": 1}, "N2H4": {"spin": "singlet", "reacting_bonds": ["H–N 1.02 Å, order 0.99"], "dipole_D": 2.04, "symmetry_number": 2}, "Rh(NH2NH)(CO)2": {"spin": "singlet", "reacting_bonds": ["Rh–N 2.01 Å, order 0.72; summed over that group's 2 donor atoms, 1.17"], "charges_e": ["Rh +0.15"], "dipole_D": 3.92, "symmetry_number": 1}, "EtCpH": {"spin": "singlet", "reacting_bonds": ["H–C 1.11 Å, order 0.92"], "dipole_D": 0.76, "symmetry_number": 1}}, "reaction_enthalpy_at_298_K_kJ_mol": {"ωB97M-V": 95.2, "PW6B95-D3(BJ)": 93.8, "PBE0-D3(BJ)": 90.5, "r²SCAN-D4": 79.5, "range": "15.7 kJ/mol, 17% of their mean size", "signs": "agree"}, "of_which_zero_point_kJ_mol": -0.9, "reaction_entropy_at_298_K_J_mol_K": 17.9, "ωB97M-V_reaction_free_energy_at_1_bar_kJ_mol": {"100 °C": 88.1, "200 °C": 85.8, "300 °C": 83.5, "400 °C": 81.0}, "paths": [{"whole_spin": "singlet", "tries": 316, "path": "The lowest found. A lower one may exist.", "stages": [{"saddle_between": "the reactants' complex and the products' complex, by descents on the potential, whose saddle is like this one", "imaginary_mode_cm-1": "422i", "enthalpy_over_the_free_reactants_at_298_K_kJ_mol": {"ωB97M-V": 122.9, "PW6B95-D3(BJ)": 122.8, "PBE0-D3(BJ)": 105.3, "r²SCAN-D4": 88.0, "range": "34.9 kJ/mol, 32% of their mean size", "signs": "agree"}, "of_which_zero_point_kJ_mol": -5.6, "entropy_at_298_K_J_mol_K": -168.7, "parting": ["Rh–C 2.42 Å, order 0.27; summed over that group's 5 donor atoms, 0.54", "H–N 1.60 Å, order 0.18"], "forming": ["Rh–N 2.04 Å, order 0.60; summed over that group's 2 donor atoms, 0.65", "H–C 1.20 Å, order 0.71"], "charge_on_the_first_reactants_atoms_e": 0.09, "structure_Å": "Rh 0.00 0.00 0.00; C -3.13 -3.50 2.00; H -3.76 -4.39 1.84; H -3.47 -2.71 1.31; H -3.30 -3.14 3.03; C -1.65 -3.82 1.77; H -1.34 -4.65 2.43; H -1.51 -4.20 0.74; C -0.72 -2.66 1.98; C -1.04 -1.37 2.29; H -2.04 -0.97 2.48; C 0.20 -0.58 2.34; H 0.29 0.41 2.80; C 1.26 -1.41 2.04; H 2.32 -1.13 2.08; C 0.73 -2.74 1.70; H 1.31 -3.63 1.96; C -0.35 0.56 -1.72; O -0.58 0.90 -2.78; C -0.49 1.67 0.75; O -0.79 2.69 1.17; N 1.94 -1.85 -1.27; H 2.51 -1.97 -0.43; H 2.23 -0.97 -1.67; N 0.57 -1.77 -0.83; H 0.02 -2.12 -1.61; H 0.67 -2.65 0.50"}], "lowest_complexes_found": [{"what": "the products' complex", "enthalpy_over_the_free_reactants_at_298_K_kJ_mol": {"ωB97M-V": 60.3, "PW6B95-D3(BJ)": 57.0, "PBE0-D3(BJ)": 52.9, "r²SCAN-D4": 41.7, "range": "18.6 kJ/mol, 35% of their mean size", "signs": "agree"}, "entropy_at_298_K_J_mol_K": -153.7, "parting": ["Rh–C 3.61 Å, order 0.00", "H–N 4.02 Å, order 0.00"], "forming": ["Rh–N 2.01 Å, order 0.74; summed over that group's 2 donor atoms, 1.23", "H–C 1.11 Å, order 0.91"], "charge_on_the_first_reactants_atoms_e": 0.01}]}], "rates": {"°C": [100, 200, 300, 400], "log10_rate_constant_cm3_per_molecule_and_s": {"ωB97M-V": [-32.5, -28.7, -26.2, -24.5], "PW6B95-D3(BJ)": [-32.4, -28.7, -26.2, -24.5], "PBE0-D3(BJ)": [-30.0, -26.8, -24.6, -23.1], "r²SCAN-D4": [-27.6, -24.9, -23.1, -21.8], "range": [4.9, 3.8, 3.1, 2.7]}, "ωB97M-V_log10_chance_per_collision": [-23.1, -19.4, -17.0, -15.2], "ωB97M-V_limited_at_300_°C_by": "a saddle", "ωB97M-V_tunnelling_factor_at_the_highest_saddle": [1.1, 1.1, 1.1, 1.0]}, "run_times": ["search over shapes, conformers and spins, with the learned potential OrbMol-v2, 4 runs (6 to 21 atoms): 16 to 160 s each on 4 vCPUs (AMD EPYC, Intel Xeon).", "ωB97X-D3(BJ) relaxations and vibrations, and single points in four functionals, in PySCF, 2 runs (10 to 21 atoms): 498 to 4,668 s each on 8 vCPUs (AMD EPYC).", "ωB97X-D3(BJ) relaxations and vibrations, and single points in four functionals, in PySCF, 2 runs (6 to 17 atoms): 35 to 633 s each on 4 vCPUs (AMD EPYC).", "search for a reaction's path, with the learned potential OrbMol-v2, 3 runs (27 atoms): 1,585 to 1,850 s each on 16 vCPUs (AMD EPYC).", "ωB97X-D3(BJ) saddle search and vibrations, and single points in four functionals, in PySCF (27 atoms): 3,554 s on 16 vCPUs (AMD EPYC).", "ωB97X-D3(BJ) relaxation of a complex, its vibrations, and single points in four functionals, in PySCF (27 atoms): 3,675 s on 16 vCPUs (AMD EPYC)."]}